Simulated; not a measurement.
{"material": "Pn-3m SiC₂N₄(110) on P-3m1 MgBr₂(0001)", "family": "junctions of semiconductors and insulators", "design": {"substrate": "MgBr2", "film": "SiC2N4", "fit": 1}, "method": "Our DFT code. r²SCAN+rVV10 with PAW at 480 eV and a dipole correction, on two stoichiometric slabs that meet at one interface, in vacuum. A metal's slab is about 12 Å thick, and another's about 18 to 22 Å, or less in the densest crystals. The learned potential PET-MAD, with D3, thins the strained film, relaxes each slab's far face, and searches the placings of a few stored endings. It moves a magnetic metal, and some other magnets, only as a whole, and those thin as a usual metal does. For up to three pairs of endings, DFT then relaxes up to 6 Å on each side of the interface, with the rest of the film rigid, and the same atoms of each slab alone. The values are those of the pair with the highest work of separation less the cost of its two cuts, which is the potential's less what the bare slabs gain in DFT. Band edges are the unstrained bulk crystals' in HSE06, plus spin–orbit shifts from r²SCAN in VASP where an element is as heavy as Cu (in a magnet, only with Se, Br, Te or I). They are lined up by the atoms' potentials in each slab's middle, and followed to the interface along any field there. Where a metal's carriers enter r²SCAN's own bands, they are read just behind the relaxed atoms. The crystals were relaxed once beforehand in VASP's r²SCAN+rVV10, and PET-MAD ranked their faces.", "check_against_measurements": {"summary": "The valence offsets were compared with published measurements on 103 pairs, whatever face was measured, and the conduction offsets on 40, many of them derived from measured gaps. They were 0.91 and 0.93 eV off (root mean square). Half of the valence offsets were within 0.38 eV, but 19 missed by over 1 eV, and the worst by 3.9 eV. Sorted afterwards, those with a face that is said to be made neutral by a partly filled plane, or with a warning of a field, did no better than predicting no change, and those with a gap of over 6 eV were about 1.2 eV off. The work and the dipole are unchecked. About a fifth of the library was added after this comparison: most of its magnets, ordered alloys and semimetals, every crystal of over 24 atoms, and those with Pr, Nd or a noble gas.", "properties": {"valence offset": {"bar": "missed, with a mean error in a change of 0.92 eV, against a bar of 0.35 and 1.76 for predicting no change", "least_change_taken_as_resolved": "0.95 eV"}, "conduction offset": {"bar": "missed, with a mean error in a change of 0.70 eV, against a bar of 0.35 and 1.42 for predicting no change", "least_change_taken_as_resolved": "0.95 eV"}}}, "no_result": "In the learned potential PET-MAD the two crystals' atoms mix at once, so the search found no abrupt interface.", "run_times": ["r²SCAN+rVV10 potentials and edges of a bulk crystal in our DFT code, 2 runs (3 to 14 atoms): 4 to 5 s each on 16 vCPUs (AMD EPYC).", "HSE06 band edges of a bulk crystal in our DFT code, 2 runs (3 to 14 atoms): 5 to 7 s each on 16 vCPUs (AMD EPYC)."]}